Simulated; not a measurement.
{"formula": "Ba4SrIr3O12", "space_group": "C2/m", "property": "orbital make-up of the electronic states", "method": {"name": "r²SCAN, with Löwdin's projections of the states", "program": "our DFT code", "known_error": "In our tests on 61 crystals, our DFT code and VASP agreed within 0.05 eV on a centre and 1 point on a share nine times in ten, but another choice of orbitals often changes a share by 10 to 60% of itself, and typically moves a centre by 0.1 eV, or by 0.3 for an early metal's d and 0.7 for a metal's p."}, "notes": ["Our DFT code projects the states on free atoms' orbitals, made orthogonal by Löwdin's method, and our own script averages over energy, so counts and shares are approximate.", "A shell's centre is the mean energy of the middle 80% of its filled states, over all its element's atoms, and its marks are the means around their 10% and 90% points. Its count includes its share of the bonds, so a formally empty shell has one too.", "What a shell has below the lowest energy that is counted, as in the 2s bands of N, O and F, is left out, so its count can be short.", "Energies are from the Fermi level, and states are counted down to −12 eV, or −17 for Ba 5p. A shell may have gaps between its marks, so its centre is a mean and needn't be a level. Weight in a distant band can pull a mark far out, and the centre too.", "Densities of states are of both spins, and are converged to about 5%, except beside narrow peaks and in dips. Those at the Fermi level are averaged over about 0.1 eV, so beside a steep edge they take in its tail.", "The rest of the states lies in shells that aren't named, such as most elements' outer s, or in no orbital, as between the atoms. Most metals' empty p shells aren't projected on, so their neighbours' counts and shares take in part of that weight.", "The empty d shells of Ba and Sr are projected on for the shares, and not for the counts.", "The d shells of Ba and Sr are wide enough to take in part of the neighbours' states, so their weight at the Fermi level can be too high.", "These states are calculated without spin–orbit coupling, which would split Ba 5p and Ir 5d.", "The remaining notes are on the crystal's structure and ground state.", "Without a U, r²SCAN can turn an insulating oxide or halide with moments into a metal.", "The magnetic orders were compared without spin–orbit coupling, which is strong on Ir, and can change which is lowest.", "r²SCAN can give a metal moments that are too large, or that the real one lacks, and can choose the wrong order."], "structure": {"cell": {"a": 10.307, "b": 5.952, "c": 10.828, "beta": 112.51}, "sites": [["Ba", "4i", 0.1288, 0, 0.3869], ["Ba", "4i", 0.2741, 0, 0.8498], ["Sr", "2a", 0, 0, 0], ["Ir", "2d", 0, 0.5, 0.5], ["Ir", "4i", 0.4344, 0, 0.2467], ["O", "4i", 0.2525, 0, 0.1097], ["O", "4i", 0.373, 0, 0.603], ["O", "8j", 0.0049, 0.267, 0.841], ["O", "8j", 0.1147, 0.2682, 0.6364]], "relaxed_in": "r²SCAN", "starting_structure": "a guess, made by putting other elements into another crystal's structure, and relaxing or resizing it with learned potentials"}, "values": {"filled_shells": {"Ba 5p": {"electrons_per_atom": 5.9, "centre_eV": -12.43, "lower_mark_eV": -12.6, "upper_mark_eV": -11.8}, "Ir 5d": {"electrons_per_atom": 6.4, "centre_eV": -4.57, "lower_mark_eV": -7.1, "upper_mark_eV": -0.6}, "O 2p": {"electrons_per_atom": 5.0, "centre_eV": -3.76, "lower_mark_eV": -6.5, "upper_mark_eV": -1.5}}, "states_at_the_fermi_level_per_eV_per_atom": 0.34, "mean_states_per_eV_per_atom_in_ranges_from_the_fermi_level": {"−1.5 to 0 eV": 0.38, "−0.3 to 0 eV": 0.17, "0 to 0.3 eV": 0.47, "0 to 1.5 eV": 0.17}, "shares_at_the_fermi_level_percent": {"Ir 5d": 49, "O 2p": 43, "Ba 5d": 4, "Sr 4d": 1, "the rest": 3}, "states_at_the_fermi_level_per_eV_per_atom_of_its_element": {"Ba 5d": 0.069, "Sr 4d": 0.055, "Ir 5d": 1.1, "O 2p": 0.24}}, "ground_state": {"method": "r²SCAN", "program": "our DFT code", "energy_above_hull_meV_per_atom": 5, "magnetic_order": "antiferromagnetic"}, "notes_on_the_results": {"notes": ["Within 1.5 eV of the Fermi level the density of states, per eV and atom and averaged over about 0.1 eV, is highest (1.01) at −0.60 eV. It stays above half of that from −0.72 to −0.48 eV. Within 1.5 eV of the Fermi level it is lowest (0.000) at the upper end of that range.", "The remaining notes are on the crystal's structure and ground state.", "The ground state's Fermi level lies about 0.3 eV below a gap of about 0.3 eV, with 6 holes between them for every 40 atoms.", "Spin–orbit coupling takes the ground state's density of states at the Fermi level from 0.34 to 0.45 per eV per atom."]}, "run_times": {"this_property": ["Our DFT code, r²SCAN single point with density of states, 2 runs (40 atoms, 144 k-points, 1,008-point k-mesh for the density of states, spin-polarised): 14 to 15 min each on 16 vCPUs (AMD EPYC).", "Of these, the runs added for the analysis of the shells (methods run: r²SCAN) used 4.1 vCPU-hours.", "Of these, the runs added for the analysis of the Fermi level (methods run: r²SCAN) used 3.7 vCPU-hours.", "A calculation may also rest on runs that weren't added for it."]}}